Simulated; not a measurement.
{"reaction": "Ru(cymene)(tmm) + F → Ru(cyclo[C(C(CH3)2)CHCHC(CH3)CHCH])(tmm) + HF", "what": "Abstraction in the gas: F takes H from C.", "abbreviations": {"tmm": "trimethylenemethane, C4H6", "cymene": "p-cymene, C10H14"}, "about": "One reaction of two uncharged molecules in the gas. The first is a precursor for atomic layer or chemical vapour deposition, a fragment of one or the product of its earlier exchanges, and the other a co-reactant, etchant, by-product or radical that it may meet. Such reactions run where doses overlap, and are only analogues of those on a surface. The reaction was listed by rule, so the same pair may react faster in another way, and its molecules may never have been made. Each is taken as a monomer, though some, such as BH3 and many of Al's, dimerise. Formulas show which atoms are joined, and no multiple bonds.", "method": {"program": "PySCF 2.15.1, in Gaussian basis sets with density fitting. Elements beyond Kr have scalar-relativistic core potentials, and lighter ones no relativity.", "search": "The learned potential OrbMol-v2 searched each molecule's shapes, conformers and spins. It sought the path from random guesses with the bonds half made, and by drawing the free molecules together, and followed each saddle down on both sides. Isomers of one complex are taken to interconvert freely.", "structures": "The lowest few forms of each molecule and the lowest path's saddles were relaxed in ωB97X-D3(BJ), in def2-TZVP with def2-SVP on C and H. So were that path's intermediates, and the reactants' complex and the deepest one where the potential binds them by over 34 kJ/mol, in one whole spin. That functional also gave the harmonic vibrations (by finite differences), the dipoles, the Mayer bond orders and the Hirshfeld charges, whose free atoms are spherical, spin-restricted Hartree–Fock ones.", "energies": "Single points on those structures in def2-TZVPD, with no counterpoise correction. ωB97M-V is the main method, and each molecule has the spin that is lowest in it. Open shells are unrestricted, and so is a singlet saddle, pair's complex or molecule with a partly filled d shell, where ωB97X-D3(BJ) finds that lower. Those states were tested for stability only in that functional, from which the others start. The d⁰ molecules of Cr, Ru and Os were tested too, unless a doubt says otherwise, but are taken as open shells only where all four functionals prefer that by 8 kJ/mol or more, since exact exchange favours it. Other singlet molecules are restricted and untested. r²SCAN has no exact exchange, and usually puts barriers too low. Spin–orbit coupling is left out, but for the levels of free O, OH and halogen atoms, which are from separate first-order PBE0 runs in our DFT code.", "thermal_terms": "Ideal gases at 1 bar, of rigid rotors with unscaled harmonic vibrations, each in one conformer. The entropy of modes under about 100 cm⁻¹ is damped by Grimme's formula. All the methods share these terms.", "rates": "Transition-state theory from the free reactants over each saddle, with Eckart's tunnelling. That is in series with their meeting, as hard spheres 5 Å across, and with the products' parting, by detailed balance with such a meeting (or for a single product, with its falling apart at kT/h). They're forward rates, in the limit of high pressure, with any complex in a steady state. An error of 10 kJ/mol changes one eightfold at 300 °C. The shared entropies' error can be tenfold too, and isn't in the spread."}, "known_errors": ["Against measurements on small molecules, ωB97M-V missed three of our five marks. Its reaction enthalpies are off by 7 kJ/mol on average (8%) in 27 cases with no transition metal, which passed, and by 20 (24%) in 14 with one, which missed. Its 16 rates of abstraction are off threefold on average, which passed. Its 12 other rates are off twentyfold, and their changes between like cases by 106%, which missed. The worst are its only two of transition metals: Ti(NMe2)4 with NH3 is ten million times too slow, for no known reason, and Fe(CO)4 with H2, which changes spin, 20,000 times too fast. Its 20 activation energies are off by 7 kJ/mol (42%), which missed. In that order CCSD(T), which lacks that Ti case, is off by 6%, 16%, elevenfold, eightfold and 21%. Four more cases have no calculated rate. Nearly all the rates are of silanes and germanes, and none is of Mo, W, Ru, Rh or Ir, nor of an exchange between centres, a silylation, an addition to an oxo or a transfer of O.", "In 47 random cases with a rate, most of them small, a separate search from other random starts gave one over ten times higher in 1 (2%), by 300,000 times, and over ten times lower in 2.", "DFT refines only the potential's lowest saddle for a stage, unless that fails. "], "molecules": {"Ru(cymene)(tmm)": {"spin": "singlet", "reacting_bonds": ["C–H 1.10 Å, order 0.92"], "charges_e": ["Ru +0.34", "C -0.03"], "dipole_D": 2.53, "symmetry_number": 1}, "F": {"spin": "doublet", "dipole_D": 0.0, "symmetry_number": 1}, "Ru(cyclo[C(C(CH3)2)CHCHC(CH3)CHCH])(tmm)": {"spin": "doublet", "charges_e": ["Ru +0.34"], "dipole_D": 2.05, "symmetry_number": 1}, "HF": {"spin": "singlet", "reacting_bonds": ["F–H 0.93 Å, order 0.97"], "charges_e": ["F -0.22"], "dipole_D": 1.9, "symmetry_number": 1}}, "reaction_enthalpy_at_298_K_kJ_mol": {"ωB97M-V": -191.4, "PW6B95-D3(BJ)": -204.7, "PBE0-D3(BJ)": -202.0, "r²SCAN-D4": -217.1, "range": "25.7 kJ/mol, 13% of their mean size", "signs": "agree"}, "of_which_zero_point_kJ_mol": -12.6, "reaction_entropy_at_298_K_J_mol_K": 20.7, "ωB97M-V_reaction_free_energy_at_1_bar_kJ_mol": {"100 °C": -199.0, "200 °C": -201.1, "300 °C": -203.2, "400 °C": -205.3}, "paths": [{"whole_spin": "doublet", "tries": 224, "path": "The lowest found. A lower one may exist.", "stages": [{"saddle_between": "the reactants' complex and the products' complex, by descents on the potential, whose saddle is like this one", "imaginary_mode_cm-1": "1340i", "enthalpy_over_the_free_reactants_at_298_K_kJ_mol": {"ωB97M-V": -147.8, "PW6B95-D3(BJ)": -159.0, "PBE0-D3(BJ)": -155.8, "r²SCAN-D4": -186.5, "range": "38.7 kJ/mol, 24% of their mean size", "signs": "agree"}, "of_which_zero_point_kJ_mol": -11.5, "entropy_at_298_K_J_mol_K": -127.5, "parting": ["C–H 1.34 Å, order 0.47"], "forming": ["F–H 1.20 Å, order 0.42"], "other_bonds_between_the_two": ["Ru–F 2.69 Å, order 0.19"], "charge_on_the_first_reactants_atoms_e": 0.33, "spin_on_them": 0.91, "structure_Å": "Ru 0.00 0.00 0.00; C 1.26 1.28 -1.18; H 2.31 0.99 -1.07; H 1.04 2.35 -1.13; C 0.37 0.44 -1.94; C -1.00 0.80 -1.68; H -1.26 1.86 -1.59; H -1.79 0.16 -2.08; C 0.55 -0.98 -1.84; H 1.56 -1.39 -1.76; H -0.21 -1.62 -2.29; C -3.27 0.81 0.69; H -3.68 0.21 -0.14; H -4.01 0.79 1.51; H -3.18 1.85 0.35; C -1.96 0.27 1.17; C -1.65 -1.11 1.07; H -2.36 -1.79 0.58; C -0.42 -1.62 1.54; H -0.22 -2.69 1.40; C 0.53 -0.82 2.27; C 1.80 -1.34 2.70; H 2.31 -1.14 1.47; C 2.61 -0.47 3.66; H 2.82 0.53 3.25; H 3.59 -0.94 3.84; H 2.12 -0.35 4.64; C 1.88 -2.83 2.98; H 1.25 -3.15 3.83; H 2.92 -3.11 3.22; H 1.60 -3.44 2.10; C 0.27 0.60 2.18; H 1.01 1.30 2.55; C -0.96 1.12 1.71; H -1.13 2.20 1.73; F 2.52 -0.88 0.32"}], "lowest_complexes_found": [{"what": "the reactants' complex", "enthalpy_over_the_free_reactants_at_298_K_kJ_mol": {"ωB97M-V": -218.3, "PW6B95-D3(BJ)": -220.5, "PBE0-D3(BJ)": -205.4, "r²SCAN-D4": -235.3, "range": "29.9 kJ/mol, 14% of their mean size", "signs": "agree"}, "entropy_at_298_K_J_mol_K": -113.1, "parting": ["C–H 1.10 Å, order 0.93"], "forming": ["F–H 3.32 Å, order 0.00"], "other_bonds_between_the_two": ["Ru–F 2.03 Å, order 0.53"], "charge_on_the_first_reactants_atoms_e": 0.4, "spin_on_them": 0.94}]}], "rates": {"°C": [100, 200, 300, 400], "log10_rate_constant_cm3_per_molecule_and_s": {"ωB97M-V": [-9.3, -9.2, -9.2, -9.2], "PW6B95-D3(BJ)": [-9.3, -9.2, -9.2, -9.2], "PBE0-D3(BJ)": [-9.3, -9.2, -9.2, -9.2], "r²SCAN-D4": [-9.3, -9.2, -9.2, -9.2], "range": [0.0, 0.0, 0.0, 0.0]}, "ωB97M-V_log10_chance_per_collision": [0.0, 0.0, 0.0, 0.0], "ωB97M-V_limited_at_300_°C_by": "the reactants' meeting, so this is only a ceiling, and the need to line up can make the real rate far lower", "ωB97M-V_tunnelling_factor_at_the_highest_saddle": [1.0, 1.0, 1.0, 1.0]}, "doubts": ["Some of these results are doubtful; see the notes after them."], "notes_on_the_results": {"doubts": ["Its highest saddle lies below the free reactants in electronic energy, where transition-state theory overstates the rate. No barrier was sought on the way into the complex before it."]}, "run_times": ["search over shapes, conformers and spins, with the learned potential OrbMol-v2, 2 runs (34 to 35 atoms): 270 to 324 s each on 16 vCPUs (AMD EPYC).", "ωB97X-D3(BJ) relaxations and vibrations, and single points in four functionals, in PySCF, 2 runs (34 to 35 atoms): 7,254 to 9,083 s each on 16 vCPUs (AMD EPYC).", "ωB97X-D3(BJ) relaxations and vibrations, and single points in four functionals, in PySCF, 2 runs (1 to 2 atoms): 7 to 10 s each on 4 vCPUs (AMD EPYC, Intel Xeon).", "search over shapes, conformers and spins, with the learned potential OrbMol-v2 (2 atoms): 12 s on 4 vCPUs (AMD EPYC).", "search for a reaction's path, with the learned potential OrbMol-v2, 2 runs (36 atoms): 3,590 to 5,001 s each on 16 vCPUs (AMD EPYC).", "ωB97X-D3(BJ) saddle search and vibrations, and single points in four functionals, in PySCF (36 atoms): 10,168 s on 16 vCPUs (AMD EPYC).", "ωB97X-D3(BJ) relaxation of a complex, its vibrations, and single points in four functionals, in PySCF (36 atoms): 10,562 s on 16 vCPUs (AMD EPYC)."]}